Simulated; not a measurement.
{"material": "P2₁/c XeF₄(10-2) on F-43m GaN(110)", "family": "junctions of semiconductors and insulators", "design": {"substrate": "GaN F-43m", "film": "XeF4", "fit": 1}, "method": "One abrupt interface between two stoichiometric slabs in vacuum, at 0 K, with the film strained to the substrate. Indices are on the axes of each space group's standard setting. Each crystal was relaxed beforehand in r²SCAN+rVV10 in VASP. The learned potential PET-MAD ranked its faces and endings, and with D3 chose the arrangement, and but for magnetic metals and some other magnets set the film's thinning and inner displacements and each slab's far face, which DFT holds as they are. r²SCAN+rVV10 in our DFT code (PAW, 480 eV, dipole correction) relaxed up to 6 Å on each side of the interface, and the same atoms of each slab alone, for up to three pairs of endings. The values are those of the pair with the highest work of separation less the cost of its two cuts, which is the potential's less what the bare slabs gain in DFT. Band edges are those of the unstrained bulk crystals in HSE06, plus any spin–orbit shift from r²SCAN in VASP, lined up by the atoms' potentials in each slab's middle, and followed to the interface along any field there.", "check_against_measurements": {"summary": "The valence offsets were compared with published measurements on 103 pairs, whatever face was measured, and the conduction offsets on 40, many of them derived from measured gaps. They were 0.91 and 0.93 eV off (root mean square). Half of the valence offsets were within 0.38 eV, but 19 missed by over 1 eV, and the worst by 3.9 eV. Sorted afterwards, those with a face that is said to be made neutral by a partly filled plane, or with a warning of a field, did no better than predicting no change, and those with a gap of over 6 eV were about 1.2 eV off. The work and the dipole are unchecked. About a fifth of the library was added after this comparison: most of its magnets, ordered alloys and semimetals, every crystal of over 24 atoms, and those with Pr, Nd or a noble gas.", "properties": {"valence offset": {"bar": "missed, with a mean error in a change of 0.92 eV, against a bar of 0.35 and 1.76 for predicting no change", "least_change_taken_as_resolved": "0.95 eV"}, "conduction offset": {"bar": "missed, with a mean error in a change of 0.70 eV, against a bar of 0.35 and 1.42 for predicting no change", "least_change_taken_as_resolved": "0.95 eV"}}}, "known_limit": "Our DFT code often warns that a k-mesh, which is shifted off Γ, lacks the crystal's symmetry. For 107 bulk crystals with that warning, the HSE06 gaps were within 0.1 eV of VASP's. Its effect on the slabs is untested.", "warnings": ["Nothing tests how far the two crystals would react in time, or whether this interface could be grown. Other faces, endings or oxygen contents can give very different values."], "caution": "Some of these results are doubtful; see the notes after them.", "substrate": {"formula": "GaN", "space_group": "F-43m", "lattice_lengths_A": [4.497, 4.497, 4.497], "face": "(110)", "cells_in_the_ending": 1, "outer_planes_before_relaxing": "GaN, GaN at 1.6 Å", "on_the_relaxed_bare_face": "each element's outermost atom lies at a depth of 0.0 Å for N and 0.2 Å for Ga", "hse06_gap_eV": 3.0, "r2scan_rvv10_gap_without_spin_orbit_coupling_eV": 2.14, "spin_orbit_coupling_included": true, "bare_ionisation_energy_eV": 6.66, "bare_electron_affinity_eV": 3.66}, "film": {"formula": "XeF4", "space_group": "P2_1/c", "lattice_lengths_A": [4.811, 5.646, 6.76], "face": "(10-2)", "cells_in_the_ending": 1, "outer_planes_before_relaxing": "F₂, F₂ at 1.4 Å, Xe₂ at 1.9 Å, F₂ at 2.3 Å", "on_the_relaxed_bare_face": "each element's outermost atom lies at a depth of 0.0 Å for F and 1.9 Å for Xe", "note": "The lattice lengths are the unstrained crystal's, and the bare levels the strained film's.", "hse06_gap_eV": 4.65, "r2scan_rvv10_gap_without_spin_orbit_coupling_eV": 3.49, "spin_orbit_coupling_included": true, "bare_ionisation_energy_eV": 9.89, "bare_electron_affinity_eV": 5.24}, "fit": "1 cell of XeF₄(10-2) on 3 of GaN(110), with [010] along [1-1-2], in 42.9 Å² and 132 atoms; the film is strained by −2.5% and −4.8% in the plane and +2.8% along its normal", "values": {"valence_offset_eV": -1.11, "conduction_offset_eV": 0.54, "work_of_separation_J_per_m2": 2.31, "shortest_distance_across_A": 1.47, "interface_dipole_eV": 2.12, "alignment": "straddling (type I), with the lower conduction edge in GaN and the higher valence edge in GaN"}, "standard_errors": {}, "definitions": {"valence_offset_eV": "The film's valence edge less the substrate's.", "conduction_offset_eV": "The film's conduction edge less the substrate's.", "work_of_separation_J_per_m2": "The energy to part the interface into two relaxed slabs, with the film still strained.", "shortest_distance_across_A": "The shortest distance between an atom of the substrate and one of the film.", "interface_dipole_eV": "How far joining raises the film's levels against the substrate's, from where a common vacuum level puts them."}, "search": ["the learned potential PET-MAD, with D3's dispersion, relaxed 32 placings, and has a work of separation of 2.39 J/m² for this one", "GaN ends, before relaxing and in one cell of its face, in GaN, GaN at 1.6 Å", "XeF₄ ends, before relaxing and in one cell of its face, in F₂, F₂ at 1.4 Å, Xe₂ at 1.9 Å, F₂ at 2.3 Å"], "other_endings": [], "bonding": "shortest distance across 1.47 Å (F–N, the film's atom first); contacts within 1.17 times their covalent radii and 0.7 Å of both atoms' shortest: F–N 2.3 per nm² at 1.47 Å, F–Ga 9.3 per nm² at 1.79–2.09 Å, Xe–N 4.7 per nm² at 2.35–2.44 Å", "structure": {"cell_A": [[3.18, 4.497, 0.0], [-6.359, 4.497, 0.0], [0.0, 0.0, 53.76]], "symbols": "Ga N Ga N Ga N Ga N Ga N Ga N Ga N Ga N Ga N Ga N Ga N Ga N Ga N Ga N Ga N Ga N Ga N Ga N Ga N Ga N Ga N Ga N Ga N Ga N Ga N Ga N Ga N Ga N Ga N Ga N Ga N Ga N Ga N Ga N Ga N Ga N F F F F Xe Xe F F F F F F F F Xe Xe F F F F F F F F Xe Xe F F F F F F F F Xe Xe F F F F F F F F Xe Xe F F F F F F F F Xe Xe F F F F", "substrate_atoms": 72, "positions_from_the_learned_potential_A": [[-1.59, 6.96, 7.26], [-3.18, 3.36, 7.04], [-3.18, 4.51, 8.59], [-1.59, 5.61, 8.63], [-1.59, 6.75, 10.25], [-3.18, 7.88, 10.22], [-3.18, 4.5, 11.81], [-1.59, 5.62, 11.81], [-1.59, 6.74, 13.4], [-3.18, 7.87, 13.4], [-0.0, 4.5, 14.99], [-1.59, 5.62, 14.99], [-1.59, 6.74, 16.58], [-3.18, 3.37, 16.58], [-3.18, 4.5, 18.17], [-1.59, 5.62, 18.17], [-1.6, 6.74, 19.76], [-3.18, 7.86, 19.74], [-3.2, 4.48, 21.32], [-1.61, 5.6, 21.34], [-1.61, 6.7, 22.98], [-3.18, 7.82, 22.87], [-3.1, 4.34, 24.38], [-1.62, 5.52, 24.53], [1.59, 2.47, 7.26], [-3.18, 7.86, 7.04], [0.0, 0.02, 8.59], [-4.77, 5.61, 8.63], [1.59, 2.26, 10.25], [0.0, 3.38, 10.22], [0.0, 0.0, 11.81], [-4.77, 5.62, 11.81], [1.59, 2.25, 13.4], [0.0, 3.37, 13.4], [-3.18, 4.5, 14.99], [-4.77, 5.62, 14.99], [1.59, 2.25, 16.58], [-3.18, 7.87, 16.58], [0.0, 0.0, 18.17], [-4.77, 5.62, 18.17], [1.59, 2.25, 19.77], [0.0, 3.38, 19.75], [-3.18, 8.98, 21.33], [-4.78, 5.62, 21.36], [1.56, 2.3, 22.97], [0.01, 3.45, 22.92], [3.07, 4.38, 24.45], [-4.73, 5.37, 24.31], [-1.59, 2.47, 7.26], [0.0, 3.36, 7.04], [0.0, 4.51, 8.59], [1.59, 5.61, 8.63], [-1.59, 2.26, 10.25], [-3.18, 3.38, 10.22], [-0.0, 4.5, 11.81], [-1.59, 1.12, 11.81], [-1.59, 2.25, 13.4], [-3.18, 3.37, 13.4], [3.18, 4.5, 14.99], [1.59, 5.62, 14.99], [-1.59, 2.25, 16.58], [-0.0, 3.37, 16.58], [-0.0, 4.5, 18.17], [-1.59, 1.12, 18.17], [-1.58, 2.25, 19.76], [-3.19, 3.36, 19.73], [0.01, 4.53, 21.34], [-1.56, 1.13, 21.35], [-1.52, 2.3, 22.93], [-3.18, 3.26, 22.82], [0.1, 4.63, 24.58], [-1.47, 1.25, 24.54], [-3.71, 7.13, 46.72], [-2.05, 2.74, 46.72], [-3.99, 4.15, 45.31], [0.64, 3.96, 45.31], [-4.08, 7.44, 44.83], [-2.48, 2.96, 44.83], [-0.97, 1.74, 44.43], [-2.43, 6.42, 44.43], [-0.56, 4.91, 43.02], [-5.31, 4.94, 43.02], [1.93, 3.23, 42.89], [-2.89, 3.15, 42.89], [-0.57, 2.16, 41.55], [-2.73, 5.86, 41.56], [-0.93, 5.21, 41.09], [-5.71, 5.18, 41.09], [-4.5, 3.69, 40.64], [0.88, 4.56, 40.64], [-3.92, 7.2, 39.46], [-2.23, 2.87, 39.46], [-1.25, 5.52, 39.15], [0.24, 0.87, 39.15], [-3.74, 4.82, 38.08], [0.07, 3.46, 38.11], [1.95, 3.16, 37.6], [-2.81, 3.16, 37.59], [-1.88, 1.51, 37.08], [-2.53, 7.36, 37.09], [-1.21, 5.29, 36.04], [0.48, 0.95, 36.04], [1.46, 3.61, 35.74], [-3.42, 3.45, 35.74], [-1.04, 2.91, 34.67], [-3.59, 6.05, 34.69], [-1.71, 5.75, 34.19], [-0.1, 1.25, 34.18], [-5.53, 4.1, 33.66], [0.17, 5.45, 33.68], [1.49, 3.38, 32.63], [-3.18, 3.54, 32.62], [-2.2, 6.2, 32.32], [-0.71, 1.54, 32.32], [-4.78, 5.26, 31.08], [-0.62, 4.31, 31.15], [1.21, 3.73, 30.7], [-3.58, 3.73, 30.68], [-2.41, 2.23, 30.2], [-3.31, 7.63, 30.31], [-1.61, 5.49, 28.96], [-0.23, 1.68, 28.72], [0.96, 4.11, 28.78], [-3.96, 3.9, 28.72], [-3.08, 3.28, 25.81], [-3.43, 6.8, 27.8], [-1.94, 5.88, 27.0], [-0.91, 1.62, 26.79], [-4.47, 5.75, 25.7], [-0.29, 4.58, 26.54], [-2.59, 8.01, 25.83], [1.32, 3.34, 25.17]], "relaxed_positions_A": [[-1.59, 6.96, 7.26], [-3.18, 3.36, 7.04], [-3.18, 4.51, 8.59], [-1.59, 5.61, 8.63], [-1.59, 6.75, 10.25], [-3.18, 7.88, 10.22], [-3.18, 4.5, 11.81], [-1.59, 5.62, 11.81], [-1.59, 6.74, 13.4], [-3.18, 7.87, 13.4], [0.0, 4.5, 14.99], [-1.59, 5.62, 14.99], [-1.59, 6.74, 16.58], [-3.18, 3.37, 16.58], [-3.18, 4.5, 18.17], [-1.59, 5.62, 18.17], [-1.59, 6.74, 19.76], [-3.18, 7.86, 19.75], [-3.19, 4.49, 21.31], [-1.6, 5.61, 21.34], [-1.6, 6.72, 22.96], [-3.19, 7.81, 22.88], [-3.09, 4.37, 24.37], [-1.6, 5.56, 24.53], [1.59, 2.47, 7.26], [-3.18, 7.86, 7.04], [0.0, 0.02, 8.59], [-4.77, 5.61, 8.63], [1.59, 2.26, 10.25], [0.0, 3.38, 10.22], [0.0, 0.0, 11.81], [-4.77, 5.62, 11.81], [1.59, 2.25, 13.4], [0.0, 3.37, 13.4], [-3.18, 4.5, 14.99], [-4.77, 5.62, 14.99], [1.59, 2.25, 16.58], [-3.18, 7.87, 16.58], [0.0, 0.0, 18.17], [-4.77, 5.62, 18.17], [1.58, 2.24, 19.77], [0.01, 3.38, 19.76], [-3.18, 8.98, 21.33], [-4.78, 5.61, 21.37], [1.55, 2.28, 22.97], [0.01, 3.46, 22.93], [3.06, 4.38, 24.44], [-4.75, 5.35, 24.35], [-1.59, 2.47, 7.26], [0.0, 3.36, 7.04], [0.0, 4.51, 8.59], [1.59, 5.61, 8.63], [-1.59, 2.26, 10.25], [-3.18, 3.38, 10.22], [0.0, 4.5, 11.81], [-1.59, 1.12, 11.81], [-1.59, 2.25, 13.4], [-3.18, 3.37, 13.4], [3.18, 4.5, 14.99], [1.59, 5.62, 14.99], [-1.59, 2.25, 16.58], [0.0, 3.37, 16.58], [0.0, 4.5, 18.17], [-1.59, 1.12, 18.17], [-1.58, 2.25, 19.76], [-3.18, 3.36, 19.74], [0.01, 4.53, 21.33], [-1.56, 1.13, 21.36], [-1.52, 2.3, 22.94], [-3.17, 3.29, 22.83], [0.1, 4.62, 24.55], [-1.48, 1.24, 24.56], [-3.69, 7.15, 46.67], [-2.02, 2.76, 46.66], [-3.96, 4.17, 45.25], [0.66, 3.98, 45.26], [-4.05, 7.46, 44.77], [-2.45, 2.97, 44.77], [-0.94, 1.76, 44.37], [-2.41, 6.43, 44.37], [-0.54, 4.92, 42.96], [-5.28, 4.96, 42.96], [1.96, 3.24, 42.84], [-2.86, 3.17, 42.83], [-0.55, 2.18, 41.49], [-2.71, 5.88, 41.5], [-0.9, 5.23, 41.04], [-5.69, 5.19, 41.03], [-4.47, 3.71, 40.58], [0.9, 4.57, 40.58], [-3.89, 7.22, 39.4], [-2.2, 2.88, 39.4], [-1.22, 5.54, 39.1], [0.27, 0.88, 39.1], [-3.72, 4.84, 38.03], [0.09, 3.48, 38.05], [1.97, 3.18, 37.55], [-2.78, 3.18, 37.54], [-1.85, 1.53, 37.02], [-2.51, 7.38, 37.04], [-1.19, 5.31, 35.99], [0.5, 0.97, 35.98], [1.48, 3.63, 35.68], [-3.39, 3.47, 35.68], [-1.01, 2.92, 34.61], [-3.56, 6.07, 34.63], [-1.68, 5.77, 34.13], [-0.08, 1.27, 34.12], [-5.51, 4.11, 33.6], [0.2, 5.46, 33.62], [1.52, 3.4, 32.57], [-3.15, 3.56, 32.57], [-2.17, 6.21, 32.26], [-0.69, 1.56, 32.26], [-4.7, 5.34, 31.07], [-0.66, 4.26, 31.08], [1.2, 3.76, 30.66], [-3.59, 3.78, 30.66], [-2.5, 2.23, 30.18], [-3.3, 7.76, 30.37], [-1.5, 5.32, 28.7], [-0.29, 1.66, 28.74], [0.98, 4.09, 28.75], [-4.0, 3.95, 28.73], [-3.03, 3.36, 25.84], [-3.26, 6.96, 27.93], [-1.9, 6.02, 26.91], [-0.94, 1.61, 26.82], [-4.51, 5.73, 25.75], [-0.42, 4.6, 26.58], [-2.59, 7.84, 25.78], [1.28, 3.36, 25.24]], "largest_force_eV_per_A": 0.063}, "notes_on_the_results": {"warnings": ["The joined cell has rearranged, moving an atom of F in XeF₄ by 3.1 Å, and another search could end elsewhere.", "The crystals have begun to react or mix, and the values include that. These atoms have lost at least half of their shortest bonds to their own crystal, and are bonded to the other: 2 F of XeF₄ (from Xe to Ga), 1 Xe of XeF₄ (from F to N) and 1 F of XeF₄ (from Xe to N).", "Alone, the slab of XeF₄ has rearranged, moving an atom of F by 1.3 Å, much as in the joined cell. Its bare levels are that slab's, and the work is measured against it.", "In the joined cell, through much of the slab of XeF₄, some distances between neighbours have changed by about 0.5 Å beyond any strain, so it may no longer have the structure that is named."]}, "run_times": ["structure search with the learned potential PET-MAD and D3 (132 atoms): 654 s on 16 vCPUs (AMD EPYC).", "r²SCAN+rVV10 potentials and edges of a bulk crystal in our DFT code, 2 runs (2 to 10 atoms): 6 to 11 s each on 16 vCPUs (AMD EPYC).", "HSE06 band edges of a bulk crystal in our DFT code, 2 runs (2 to 10 atoms): 4 to 10 s each on 16 vCPUs (AMD EPYC).", "r²SCAN+rVV10 relaxation of a slab in our DFT code, 3 runs (60 to 132 atoms): 61 to 432 s each on 16 vCPUs (AMD EPYC).", "r²SCAN+rVV10 single point of a slab in our DFT code, 3 runs (60 to 132 atoms): 52 to 132 s each on 16 vCPUs (AMD EPYC)."]}